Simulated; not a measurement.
{"material": "Pmn2₁ Ag₃AsS₄(010) on Fmmm Rb₂P₃(111)", "family": "junctions of semiconductors and insulators", "design": {"substrate": "Rb2P3", "film": "Ag3AsS4", "fit": 1}, "method": "One abrupt interface between two stoichiometric slabs in vacuum, at 0 K, with the film strained to the substrate. Indices are on the axes of each space group's standard setting. Each crystal was relaxed beforehand in r²SCAN+rVV10 in VASP. The learned potential PET-MAD ranked its faces and endings, and with D3 chose the arrangement, and but for magnetic metals and some other magnets set the film's thinning and inner displacements and each slab's far face, which DFT holds as they are. r²SCAN+rVV10 in our DFT code (PAW, 480 eV, dipole correction) relaxed up to 6 Å on each side of the interface, and the same atoms of each slab alone, for up to three pairs of endings. The values are those of the pair with the highest work of separation less the cost of its two cuts, which is the potential's less what the bare slabs gain in DFT. Band edges are those of the unstrained bulk crystals in HSE06, plus any spin–orbit shift from r²SCAN in VASP, lined up by the atoms' potentials in each slab's middle, and followed to the interface along any field there.", "check_against_measurements": {"summary": "The valence offsets were compared with published measurements on 103 pairs, whatever face was measured, and the conduction offsets on 40, many of them derived from measured gaps. They were 0.91 and 0.93 eV off (root mean square). Half of the valence offsets were within 0.38 eV, but 19 missed by over 1 eV, and the worst by 3.9 eV. Sorted afterwards, those with a face that is said to be made neutral by a partly filled plane, or with a warning of a field, did no better than predicting no change, and those with a gap of over 6 eV were about 1.2 eV off. The work and the dipole are unchecked. About a fifth of the library was added after this comparison: most of its magnets, ordered alloys and semimetals, every crystal of over 24 atoms, and those with Pr, Nd or a noble gas.", "properties": {"valence offset": {"bar": "missed, with a mean error in a change of 0.92 eV, against a bar of 0.35 and 1.76 for predicting no change", "least_change_taken_as_resolved": "0.95 eV"}, "conduction offset": {"bar": "missed, with a mean error in a change of 0.70 eV, against a bar of 0.35 and 1.42 for predicting no change", "least_change_taken_as_resolved": "0.95 eV"}}}, "warnings": ["Nothing tests how far the two crystals would react in time, or whether this interface could be grown. Other faces, endings or oxygen contents can give very different values."], "caution": "Some of these results are doubtful; see the notes after them.", "substrate": {"formula": "Rb2P3", "space_group": "Fmmm", "lattice_lengths_A": [8.96, 9.588, 14.57], "face": "(111)", "cells_in_the_ending": 1, "outer_planes_before_relaxing": "Rb₂P, P₂ at 0.8 Å, P₂ at 2.5 Å", "on_the_relaxed_bare_face": "each element's outermost atom lies at a depth of 0.0 Å for P and 0.1 Å for Rb", "hse06_gap_eV": 1.36, "r2scan_rvv10_gap_without_spin_orbit_coupling_eV": 0.94, "spin_orbit_coupling_included": true, "bare_ionisation_energy_eV": 2.76, "bare_electron_affinity_eV": 1.41}, "film": {"formula": "Ag3AsS4", "space_group": "Pmn2_1", "lattice_lengths_A": [7.725, 6.966, 6.558], "face": "(010)", "cells_in_the_ending": 1, "outer_planes_before_relaxing": "S₂, Ag₂ at 0.3 Å, AgAsS at 1.2 Å, S at 1.7 Å", "on_the_relaxed_bare_face": "each element's outermost atom lies at a depth of 0.0 Å for S, 0.9 Å for Ag and 1.1 Å for As", "note": "The lattice lengths are the unstrained crystal's, and the bare levels the strained film's.", "hse06_gap_eV": 1.59, "r2scan_rvv10_gap_without_spin_orbit_coupling_eV": 0.87, "spin_orbit_coupling_included": true, "bare_ionisation_energy_eV": 6.22, "bare_electron_affinity_eV": 4.64}, "fit": "2 cells of Ag₃AsS₄(010) on 2 of Rb₂P₃(111), with [001] along [1-10], in 104.8 Å² and 208 atoms; the film is strained by +3.9% and −0.5% in the plane and −1.9% along its normal", "values": {"valence_offset_eV": -1.11, "conduction_offset_eV": -0.87, "work_of_separation_J_per_m2": 0.6, "shortest_distance_across_A": 2.1, "interface_dipole_eV": 2.36, "alignment": "staggered (type II), with the lower conduction edge in Ag₃AsS₄ and the higher valence edge in Rb₂P₃"}, "standard_errors": {}, "definitions": {"valence_offset_eV": "The film's valence edge less the substrate's.", "conduction_offset_eV": "The film's conduction edge less the substrate's.", "work_of_separation_J_per_m2": "The energy to part the interface into two relaxed slabs, with the film still strained.", "shortest_distance_across_A": "The shortest distance between an atom of the substrate and one of the film.", "interface_dipole_eV": "How far joining raises the film's levels against the substrate's, from where a common vacuum level puts them."}, "search": ["the learned potential PET-MAD, with D3's dispersion, relaxed 32 placings, and has a work of separation of 0.61 J/m² for this one", "Rb₂P₃ ends, before relaxing and in one cell of its face, in Rb₂P, P₂ at 0.8 Å, P₂ at 2.5 Å", "Ag₃AsS₄ ends, before relaxing and in one cell of its face, in S₂, Ag₂ at 0.3 Å, AgAsS at 1.2 Å, S at 1.7 Å"], "other_endings": [], "bonding": "shortest distance across 2.10 Å (S–P, the film's atom first); contacts within 1.17 times their covalent radii and 0.7 Å of both atoms' shortest: S–P 1.0 per nm² at 2.10 Å, Ag–P 1.0 per nm² at 2.42 Å, S–Rb 6.7 per nm² at 3.26–3.63 Å, As–Rb 1.0 per nm² at 3.64 Å, Ag–Rb 3.8 per nm² at 3.73–4.06 Å", "structure": {"cell_A": [[6.562, 0.0, 0.0], [-0.444, 15.973, 0.0], [0.0, 0.0, 64.0]], "symbols": "Rb P Rb P P P P Rb P Rb Rb P Rb P P P P Rb P Rb Rb P Rb P P P P Rb P Rb Rb P Rb P P P P Rb P Rb Rb P Rb P P P P Rb P Rb Rb P Rb P P P P Rb P Rb Rb P Rb P P P P Rb P Rb Rb P Rb P P P P Rb P Rb S S Ag Ag As S Ag S S Ag S As Ag Ag S S S S Ag Ag As S Ag S S Ag S As Ag Ag S S S S Ag Ag As S Ag S S Ag S As Ag Ag S S S S Ag Ag As S Ag S S Ag S As Ag Ag S S S S Ag Ag As S Ag S S Ag S As Ag Ag S S S S Ag Ag As S Ag S S Ag S As Ag Ag S S S S Ag Ag As S Ag S S Ag S As Ag Ag S S S S Ag Ag As S Ag S S Ag S As Ag Ag S S", "substrate_atoms": 80, "positions_from_the_learned_potential_A": [[3.23, 2.04, 7.49], [6.48, 0.91, 7.48], [5.07, 6.06, 7.79], [1.76, 7.36, 8.34], [6.44, 2.89, 8.3], [0.45, 7.83, 9.99], [5.2, 3.35, 10.01], [1.92, 4.69, 10.69], [3.94, 1.82, 10.86], [0.62, 0.66, 10.88], [0.2, 7.46, 13.46], [3.44, 6.28, 13.47], [5.45, 3.39, 13.65], [2.17, 4.74, 14.26], [0.38, 0.26, 14.35], [0.9, 5.17, 15.94], [5.67, 0.69, 16.03], [2.39, 2.04, 16.64], [0.9, 7.13, 16.82], [4.14, 5.95, 16.83], [0.64, 4.78, 19.44], [3.88, 3.6, 19.44], [5.9, 0.7, 19.62], [2.61, 2.05, 20.23], [3.88, 5.56, 20.32], [1.35, 2.49, 21.91], [2.61, 6.0, 22.0], [5.9, 7.35, 22.61], [1.35, 4.45, 22.79], [4.59, 3.27, 22.8], [0.96, 2.1, 25.37], [4.21, 0.9, 25.46], [2.89, 6.02, 25.56], [6.3, 7.34, 26.11], [4.21, 2.89, 26.26], [4.94, 7.75, 27.7], [2.88, 3.43, 27.84], [6.14, 4.76, 28.73], [1.65, 1.92, 28.72], [4.92, 0.75, 28.91], [-0.27, 10.03, 7.49], [2.98, 8.9, 7.48], [1.57, 14.05, 7.79], [4.82, 15.35, 8.34], [2.94, 10.88, 8.3], [3.51, 15.81, 9.99], [1.7, 11.34, 10.01], [4.98, 12.68, 10.69], [0.44, 9.8, 10.86], [3.68, 8.65, 10.88], [3.26, 15.45, 13.46], [-0.07, 14.27, 13.47], [1.95, 11.37, 13.65], [5.23, 12.72, 14.26], [3.44, 8.24, 14.35], [3.96, 13.16, 15.94], [2.17, 8.68, 16.03], [5.45, 10.03, 16.64], [3.96, 15.12, 16.82], [0.64, 13.94, 16.83], [3.7, 12.77, 19.44], [0.38, 11.59, 19.44], [2.39, 8.69, 19.62], [5.67, 10.04, 20.23], [0.38, 13.55, 20.32], [4.41, 10.48, 21.91], [5.67, 13.98, 22.0], [2.39, 15.33, 22.61], [4.41, 12.44, 22.79], [1.08, 11.26, 22.8], [4.23, 10.1, 25.36], [0.98, 8.92, 25.37], [5.81, 13.98, 25.75], [2.47, 15.39, 26.3], [0.95, 10.83, 26.34], [1.24, 15.88, 27.98], [6.18, 11.21, 27.96], [2.61, 12.75, 28.95], [4.91, 9.64, 28.65], [1.68, 8.5, 29.25], [1.33, 7.12, 56.52], [1.3, 10.69, 56.52], [3.54, 6.77, 55.59], [3.55, 10.94, 55.58], [0.64, 8.9, 55.44], [5.01, 8.88, 55.53], [1.1, 4.88, 55.2], [4.98, 4.95, 54.75], [1.49, 8.92, 53.38], [4.09, 8.9, 53.12], [1.85, 4.91, 52.74], [4.04, 4.91, 52.76], [0.61, 7.05, 52.01], [0.44, 10.71, 52.01], [4.7, 6.73, 51.72], [4.55, 11.1, 51.73], [1.39, 7.11, 49.57], [1.31, 10.72, 49.58], [3.84, 6.72, 49.29], [3.77, 11.04, 49.29], [0.66, 8.91, 48.51], [5.03, 8.9, 48.54], [0.97, 4.9, 48.31], [4.94, 4.93, 47.96], [1.55, 8.93, 46.51], [4.14, 8.89, 46.15], [1.86, 4.91, 45.93], [4.05, 4.91, 45.96], [0.61, 7.05, 45.17], [0.44, 10.71, 45.18], [4.7, 6.73, 44.89], [4.55, 11.1, 44.9], [1.39, 7.11, 42.74], [1.31, 10.72, 42.75], [3.84, 6.72, 42.46], [3.77, 11.04, 42.46], [0.66, 8.91, 41.68], [5.03, 8.9, 41.71], [0.97, 4.9, 41.48], [4.94, 4.93, 41.13], [1.55, 8.93, 39.68], [4.14, 8.89, 39.32], [1.86, 4.91, 39.1], [4.05, 4.91, 39.12], [0.61, 7.05, 38.34], [0.44, 10.71, 38.35], [4.7, 6.73, 38.06], [4.55, 11.1, 38.07], [1.39, 7.11, 35.9], [1.31, 10.72, 35.92], [3.81, 6.6, 35.64], [3.79, 10.86, 35.66], [0.64, 8.9, 34.88], [5.0, 8.82, 34.85], [1.13, 4.9, 34.56], [5.04, 4.96, 34.22], [1.53, 8.86, 32.81], [4.2, 8.72, 32.44], [1.93, 4.66, 32.09], [4.16, 4.78, 32.21], [0.45, 6.69, 32.21], [0.09, 10.71, 32.03], [4.76, 6.62, 31.08], [4.37, 11.03, 31.23], [1.1, 15.1, 56.52], [1.52, 2.71, 56.52], [3.32, 14.76, 55.59], [3.77, 2.96, 55.58], [0.87, 0.91, 55.44], [5.23, 0.89, 55.53], [0.88, 12.87, 55.2], [4.76, 12.93, 54.75], [1.71, 0.93, 53.38], [4.32, 0.91, 53.12], [1.63, 12.89, 52.74], [3.82, 12.9, 52.76], [0.38, 15.03, 52.01], [0.66, 2.72, 52.01], [4.48, 14.72, 51.72], [4.78, 3.12, 51.73], [1.16, 15.09, 49.57], [1.53, 2.73, 49.58], [3.61, 14.71, 49.29], [3.99, 3.05, 49.29], [0.88, 0.92, 48.51], [5.25, 0.91, 48.54], [0.75, 12.88, 48.31], [4.72, 12.92, 47.96], [1.77, 0.94, 46.51], [4.36, 0.91, 46.15], [1.64, 12.89, 45.93], [3.83, 12.9, 45.96], [0.38, 15.03, 45.17], [0.66, 2.72, 45.18], [4.48, 14.72, 44.89], [4.78, 3.12, 44.9], [1.16, 15.09, 42.74], [1.53, 2.73, 42.75], [3.61, 14.71, 42.46], [3.99, 3.05, 42.46], [0.88, 0.92, 41.68], [5.25, 0.91, 41.71], [0.75, 12.88, 41.48], [4.72, 12.92, 41.13], [1.77, 0.94, 39.68], [4.36, 0.91, 39.32], [1.64, 12.89, 39.1], [3.83, 12.9, 39.12], [0.38, 15.03, 38.34], [0.66, 2.72, 38.35], [4.48, 14.72, 38.06], [4.78, 3.12, 38.07], [1.16, 15.09, 35.9], [1.53, 2.73, 35.92], [3.63, 14.93, 35.65], [3.97, 3.23, 35.65], [0.88, 0.93, 34.86], [5.26, 1.05, 34.91], [0.57, 12.89, 34.63], [4.55, 12.93, 34.44], [1.82, 0.89, 32.84], [4.41, 0.74, 32.57], [1.5, 12.83, 32.19], [3.71, 12.8, 32.43], [0.09, 14.94, 32.05], [1.01, 2.47, 31.04], [4.38, 14.57, 31.23], [5.0, 2.97, 31.25]], "relaxed_positions_A": [[3.23, 2.04, 7.49], [6.48, 0.91, 7.48], [5.07, 6.06, 7.79], [1.76, 7.36, 8.34], [6.44, 2.89, 8.3], [0.45, 7.83, 9.99], [5.2, 3.35, 10.01], [1.92, 4.69, 10.69], [3.94, 1.82, 10.86], [0.62, 0.66, 10.88], [0.2, 7.46, 13.46], [3.44, 6.28, 13.47], [5.45, 3.39, 13.65], [2.17, 4.74, 14.26], [0.38, 0.26, 14.35], [0.9, 5.17, 15.94], [5.67, 0.69, 16.03], [2.39, 2.04, 16.64], [0.9, 7.13, 16.82], [4.14, 5.95, 16.83], [0.64, 4.78, 19.44], [3.88, 3.6, 19.44], [5.9, 0.7, 19.62], [2.61, 2.05, 20.23], [3.88, 5.56, 20.32], [1.35, 2.49, 21.91], [2.61, 6.0, 22.0], [5.9, 7.35, 22.61], [1.35, 4.45, 22.79], [4.59, 3.27, 22.8], [0.93, 2.07, 25.35], [4.22, 0.87, 25.5], [2.86, 6.03, 25.63], [6.11, 7.43, 26.15], [4.1, 2.9, 26.19], [5.09, 7.76, 28.02], [2.9, 3.4, 27.91], [6.07, 4.62, 28.69], [1.49, 1.92, 28.57], [4.83, 0.77, 28.91], [-0.27, 10.03, 7.49], [2.98, 8.9, 7.48], [1.57, 14.05, 7.79], [4.82, 15.35, 8.34], [2.94, 10.88, 8.3], [3.51, 15.81, 9.99], [1.7, 11.34, 10.01], [4.98, 12.68, 10.69], [0.44, 9.8, 10.86], [3.68, 8.65, 10.88], [3.26, 15.45, 13.46], [-0.07, 14.27, 13.47], [1.95, 11.37, 13.65], [5.23, 12.72, 14.26], [3.44, 8.24, 14.35], [3.96, 13.16, 15.94], [2.17, 8.68, 16.03], [5.45, 10.03, 16.64], [3.96, 15.12, 16.82], [0.64, 13.94, 16.83], [3.7, 12.77, 19.44], [0.38, 11.59, 19.44], [2.39, 8.69, 19.62], [5.67, 10.04, 20.23], [0.38, 13.55, 20.32], [4.41, 10.48, 21.91], [5.67, 13.98, 22.0], [2.39, 15.33, 22.61], [4.41, 12.44, 22.79], [1.08, 11.26, 22.8], [4.17, 10.15, 25.3], [0.9, 8.93, 25.45], [5.78, 14.01, 25.76], [2.41, 15.37, 26.27], [0.91, 10.89, 26.26], [1.27, 15.8, 28.07], [6.42, 11.3, 28.09], [2.75, 12.81, 29.01], [4.78, 9.9, 28.4], [1.64, 8.56, 29.16], [1.3, 7.11, 56.51], [1.27, 10.69, 56.51], [3.51, 6.77, 55.59], [3.52, 10.94, 55.58], [0.62, 8.89, 55.43], [4.98, 8.87, 55.52], [1.07, 4.88, 55.2], [4.95, 4.94, 54.75], [1.46, 8.91, 53.38], [4.07, 8.89, 53.12], [1.82, 4.9, 52.74], [4.01, 4.91, 52.76], [0.58, 7.04, 52.0], [0.41, 10.71, 52.0], [4.67, 6.72, 51.72], [4.53, 11.1, 51.73], [1.36, 7.1, 49.56], [1.28, 10.71, 49.58], [3.81, 6.71, 49.29], [3.74, 11.03, 49.29], [0.63, 8.9, 48.51], [5.0, 8.89, 48.53], [0.94, 4.89, 48.31], [4.91, 4.92, 47.95], [1.52, 8.92, 46.51], [4.11, 8.89, 46.15], [1.83, 4.9, 45.93], [4.02, 4.91, 45.95], [0.58, 7.04, 45.17], [0.41, 10.71, 45.17], [4.67, 6.72, 44.88], [4.53, 11.1, 44.89], [1.36, 7.1, 42.73], [1.28, 10.71, 42.75], [3.81, 6.71, 42.45], [3.74, 11.03, 42.46], [0.63, 8.9, 41.68], [5.0, 8.89, 41.7], [0.94, 4.89, 41.48], [4.91, 4.92, 41.12], [1.52, 8.92, 39.67], [4.11, 8.89, 39.32], [1.83, 4.9, 39.09], [4.02, 4.91, 39.12], [0.58, 7.04, 38.34], [0.41, 10.71, 38.34], [4.67, 6.72, 38.05], [4.53, 11.1, 38.06], [1.36, 7.1, 35.9], [1.28, 10.71, 35.92], [3.82, 6.85, 35.62], [3.76, 10.93, 35.63], [0.66, 8.91, 34.83], [5.02, 8.94, 34.71], [0.98, 4.85, 34.55], [4.95, 4.98, 34.36], [1.5, 8.88, 32.77], [4.03, 8.44, 32.44], [2.01, 4.55, 32.19], [4.23, 4.67, 32.3], [0.58, 6.61, 32.22], [0.07, 10.9, 31.62], [4.87, 6.42, 31.14], [4.55, 10.15, 30.47], [1.07, 15.1, 56.51], [1.49, 2.7, 56.51], [3.29, 14.75, 55.59], [3.74, 2.95, 55.58], [0.84, 0.91, 55.43], [5.2, 0.89, 55.52], [0.85, 12.86, 55.2], [4.73, 12.93, 54.75], [1.69, 0.93, 53.38], [4.29, 0.9, 53.12], [1.6, 12.89, 52.74], [3.79, 12.9, 52.76], [0.36, 15.03, 52.0], [0.63, 2.72, 52.0], [4.45, 14.71, 51.72], [4.75, 3.11, 51.73], [1.14, 15.09, 49.56], [1.5, 2.73, 49.58], [3.59, 14.7, 49.29], [3.97, 3.05, 49.29], [0.85, 0.91, 48.51], [5.22, 0.91, 48.53], [0.72, 12.88, 48.31], [4.69, 12.91, 47.95], [1.74, 0.93, 46.51], [4.33, 0.9, 46.15], [1.61, 12.89, 45.93], [3.8, 12.89, 45.95], [0.36, 15.03, 45.17], [0.63, 2.72, 45.17], [4.45, 14.71, 44.88], [4.75, 3.11, 44.89], [1.14, 15.09, 42.73], [1.5, 2.73, 42.75], [3.59, 14.7, 42.45], [3.97, 3.05, 42.46], [0.85, 0.91, 41.68], [5.22, 0.91, 41.7], [0.72, 12.88, 41.48], [4.69, 12.91, 41.12], [1.74, 0.93, 39.67], [4.33, 0.9, 39.32], [1.61, 12.89, 39.09], [3.8, 12.89, 39.12], [0.36, 15.03, 38.34], [0.63, 2.72, 38.34], [4.45, 14.71, 38.05], [4.75, 3.11, 38.06], [1.14, 15.09, 35.9], [1.5, 2.73, 35.92], [3.56, 15.02, 35.64], [3.93, 3.13, 35.65], [0.87, 0.91, 34.85], [5.26, 1.05, 34.94], [0.51, 12.87, 34.52], [4.53, 13.02, 34.54], [1.79, 0.8, 32.85], [4.36, 0.65, 32.61], [1.64, 12.72, 32.24], [3.96, 12.6, 32.44], [0.18, 14.75, 32.03], [1.31, 2.35, 30.94], [4.42, 14.53, 31.32], [5.13, 2.89, 31.46]], "largest_force_eV_per_A": 0.051}, "notes_on_the_results": {"warnings": ["The joined cell has rearranged, moving an atom of S in Ag₃AsS₄ by 1.2 Å, and another search could end elsewhere."]}, "run_times": ["structure search with the learned potential PET-MAD and D3 (208 atoms): 364 s on 16 vCPUs (AMD EPYC).", "r²SCAN+rVV10 potentials and edges of a bulk crystal in our DFT code, 2 runs (10 to 16 atoms): 9 to 13 s each on 16 vCPUs (AMD EPYC, Intel Xeon).", "HSE06 band edges of a bulk crystal in our DFT code, 2 runs (10 to 16 atoms): 11 to 12 s each on 16 vCPUs (AMD EPYC, Intel Xeon).", "r²SCAN+rVV10 relaxation of a slab in our DFT code, 4 runs (80 to 208 atoms): 167 to 3,756 s each on 16 vCPUs (Intel Xeon).", "r²SCAN+rVV10 single point of a slab in our DFT code, 3 runs (80 to 208 atoms): 85 to 473 s each on 16 vCPUs (AMD EPYC, Intel Xeon)."]}